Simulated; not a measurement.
{"material": "P-3m1 SrMg₂As₂(10-11) on Pnma GeS(100)", "family": "junctions of semiconductors and insulators", "design": {"substrate": "GeS", "film": "SrMg2As2", "fit": 1}, "method": "One abrupt interface between two stoichiometric slabs in vacuum, at 0 K, with the film strained to the substrate. Indices are on the axes of each space group's standard setting. Each crystal was relaxed beforehand in r²SCAN+rVV10 in VASP. The learned potential PET-MAD ranked its faces and endings, and with D3 chose the arrangement, and but for magnetic metals and some other magnets set the film's thinning and inner displacements and each slab's far face, which DFT holds as they are. r²SCAN+rVV10 in our DFT code (PAW, 480 eV, dipole correction) relaxed up to 6 Å on each side of the interface, and the same atoms of each slab alone, for up to three pairs of endings. The values are those of the pair with the highest work of separation less the cost of its two cuts, which is the potential's less what the bare slabs gain in DFT. Band edges are those of the unstrained bulk crystals in HSE06, plus any spin–orbit shift from r²SCAN in VASP, lined up by the atoms' potentials in each slab's middle, and followed to the interface along any field there.", "check_against_measurements": {"summary": "The valence offsets were compared with published measurements on 103 pairs, whatever face was measured, and the conduction offsets on 40, many of them derived from measured gaps. They were 0.91 and 0.93 eV off (root mean square). Half of the valence offsets were within 0.38 eV, but 19 missed by over 1 eV, and the worst by 3.9 eV. Sorted afterwards, those with a face that is said to be made neutral by a partly filled plane, or with a warning of a field, did no better than predicting no change, and those with a gap of over 6 eV were about 1.2 eV off. The work and the dipole are unchecked. About a fifth of the library was added after this comparison: most of its magnets, ordered alloys and semimetals, every crystal of over 24 atoms, and those with Pr, Nd or a noble gas.", "properties": {"valence offset": {"bar": "missed, with a mean error in a change of 0.92 eV, against a bar of 0.35 and 1.76 for predicting no change", "least_change_taken_as_resolved": "0.95 eV"}, "conduction offset": {"bar": "missed, with a mean error in a change of 0.70 eV, against a bar of 0.35 and 1.42 for predicting no change", "least_change_taken_as_resolved": "0.95 eV"}}}, "warnings": ["Nothing tests how far the two crystals would react in time, or whether this interface could be grown. Other faces, endings or oxygen contents can give very different values."], "substrate": {"formula": "GeS", "space_group": "Pnma", "lattice_lengths_A": [10.519, 3.602, 4.409], "face": "(100)", "cells_in_the_ending": 1, "outer_planes_before_relaxing": "GeS, GeS at 2.5 Å", "on_the_relaxed_bare_face": "each element's outermost atom lies at a depth of 0.0 Å for Ge and 0.3 Å for S", "hse06_gap_eV": 1.69, "r2scan_rvv10_gap_without_spin_orbit_coupling_eV": 1.3, "spin_orbit_coupling_included": true, "bare_ionisation_energy_eV": 5.16, "bare_electron_affinity_eV": 3.47}, "film": {"formula": "SrMg2As2", "space_group": "P-3m1", "lattice_lengths_A": [4.402, 4.402, 7.389], "face": "(10-11)", "cells_in_the_ending": 1, "outer_planes_before_relaxing": "Mg, SrAs at 0.9 Å, As at 1.2 Å, Mg at 2.0 Å", "on_the_relaxed_bare_face": "each element's outermost atom lies at a depth of 0.0 Å for Mg, 0.4 Å for As and 0.6 Å for Sr", "note": "The lattice lengths are the unstrained crystal's, and the bare levels the strained film's.", "hse06_gap_eV": 1.86, "r2scan_rvv10_gap_without_spin_orbit_coupling_eV": 1.7, "spin_orbit_coupling_included": true, "bare_ionisation_energy_eV": 4.07, "bare_electron_affinity_eV": 2.21}, "fit": "3 cells of SrMg₂As₂(10-11) on 7 of GeS(100), with [11-2-3] along [02-1], in 111.2 Å² and 230 atoms; the film is strained by +3.9% and −2.5% in the plane and −0.2% along its normal", "values": {"valence_offset_eV": 0.47, "conduction_offset_eV": 0.64, "work_of_separation_J_per_m2": 0.58, "shortest_distance_across_A": 2.54, "interface_dipole_eV": -0.62, "alignment": "staggered (type II), with the lower conduction edge in GeS and the higher valence edge in SrMg₂As₂"}, "standard_errors": {}, "definitions": {"valence_offset_eV": "The film's valence edge less the substrate's.", "conduction_offset_eV": "The film's conduction edge less the substrate's.", "work_of_separation_J_per_m2": "The energy to part the interface into two relaxed slabs, with the film still strained.", "shortest_distance_across_A": "The shortest distance between an atom of the substrate and one of the film.", "interface_dipole_eV": "How far joining raises the film's levels against the substrate's, from where a common vacuum level puts them."}, "search": ["the learned potential PET-MAD, with D3's dispersion, relaxed 32 placings, and has a work of separation of 0.58 J/m² for this one", "GeS ends, before relaxing and in one cell of its face, in GeS, GeS at 2.5 Å", "SrMg₂As₂ ends, before relaxing and in one cell of its face, in Mg, SrAs at 0.9 Å, As at 1.2 Å, Mg at 2.0 Å"], "other_endings": [], "bonding": "shortest distance across 2.54 Å (Mg–S, the film's atom first); contacts within 1.17 times their covalent radii and 0.7 Å of both atoms' shortest: Mg–S 2.7 per nm² at 2.54–2.76 Å, As–Ge 0.9 per nm² at 2.77 Å, Sr–S 1.8 per nm² at 3.28–3.41 Å, Sr–Ge 2.7 per nm² at 3.43–3.61 Å", "structure": {"cell_A": [[-7.204, 4.409, 0.0], [-3.602, -13.228, 0.0], [0.0, 0.0, 57.6]], "symbols": "Ge S S Ge Ge S S Ge Ge S S Ge Ge S S Ge Ge S S Ge Ge S S Ge Ge S S Ge Ge S S Ge Ge S S Ge Ge S S Ge Ge S S Ge Ge S S Ge Ge S S Ge Ge S S Ge Ge S S Ge Ge S S Ge Ge S S Ge Ge S S Ge Ge S S Ge Ge S S Ge Ge S S Ge Ge S S Ge Ge S S Ge Ge S S Ge Ge S S Ge Ge S S Ge Ge S S Ge Ge S S Ge Ge S S Ge Ge S S Ge Ge S S Ge Ge S S Ge Ge S S Ge Ge S S Ge Ge S S Ge Mg As Sr As Mg Mg As Sr As Mg Mg As Sr As Mg Mg As Sr As Mg Mg As Sr As Mg Mg As Sr As Mg Mg As Sr As Mg Mg As Sr As Mg Mg As Sr As Mg Mg As Sr As Mg Mg As Sr As Mg Mg As Sr As Mg Mg As Sr As Mg Mg As Sr As Mg Mg As Sr As Mg Mg As Sr As Mg Mg As Sr As Mg Mg As Sr As Mg", "substrate_atoms": 140, "positions_from_the_learned_potential_A": [[-4.5, -6.17, 6.52], [-6.3, -4.57, 6.84], [-4.5, -6.76, 8.87], [-6.3, -8.36, 9.17], [-4.5, -4.99, 11.89], [-6.3, -6.58, 12.18], [-4.5, -8.79, 14.25], [-6.3, -7.19, 14.55], [-4.5, -6.03, 17.15], [-6.3, -4.44, 17.44], [-4.5, -6.64, 19.51], [-6.3, -8.24, 19.81], [-4.5, -4.99, 22.41], [-6.3, -6.58, 22.7], [-4.5, -8.79, 24.77], [-6.3, -7.19, 25.07], [-4.47, -6.06, 27.71], [-6.33, -4.5, 27.96], [-4.49, -6.7, 30.05], [-6.19, -8.42, 30.4], [-4.5, -1.76, 6.52], [-6.3, -0.16, 6.84], [-4.5, -2.35, 8.87], [-6.3, -3.95, 9.17], [-4.5, -0.58, 11.89], [-6.3, -2.17, 12.18], [-4.5, -4.38, 14.25], [-6.3, -2.78, 14.55], [-4.5, -1.63, 17.15], [-6.3, -0.03, 17.44], [-4.5, -2.24, 19.51], [-6.3, -3.83, 19.81], [-4.5, -0.58, 22.41], [-6.3, -2.17, 22.7], [-4.5, -4.38, 24.77], [-6.3, -2.78, 25.07], [-4.58, -1.57, 27.76], [-6.35, -0.02, 27.95], [-4.66, -2.31, 30.23], [-6.4, -4.04, 30.32], [-4.5, 2.65, 6.52], [-9.9, -8.98, 6.84], [-4.5, 2.06, 8.87], [-6.3, 0.46, 9.17], [-8.1, -9.4, 11.89], [-6.3, 2.24, 12.18], [-4.5, 0.03, 14.25], [-6.3, 1.63, 14.55], [-8.1, -10.44, 17.15], [-9.91, -8.85, 17.44], [-4.5, 2.17, 19.51], [-6.3, 0.58, 19.81], [-8.1, -9.4, 22.41], [-6.3, 2.24, 22.7], [-4.5, 0.03, 24.77], [-6.3, 1.63, 25.07], [-4.57, 2.72, 27.75], [-9.92, -8.92, 28.01], [-4.54, 2.1, 30.29], [-6.41, 0.47, 30.55], [-8.11, -1.76, 6.52], [-2.7, -4.57, 6.84], [-8.1, -2.35, 8.87], [-2.7, -8.36, 9.17], [-8.1, -0.58, 11.89], [-2.7, -6.58, 12.18], [-8.1, -4.38, 14.25], [-2.7, -7.19, 14.55], [-8.1, -1.63, 17.15], [-2.7, -4.44, 17.44], [-8.1, -2.24, 19.51], [-2.7, -8.24, 19.81], [-8.1, -0.58, 22.41], [-2.7, -6.58, 22.7], [-8.1, -4.38, 24.77], [-2.7, -7.19, 25.07], [-8.13, -1.59, 27.72], [-2.74, -4.41, 28.14], [-8.11, -2.3, 30.1], [-2.7, -8.27, 30.37], [-0.9, -1.76, 6.52], [-2.7, -0.16, 6.84], [-0.9, -2.35, 8.87], [-2.7, -3.95, 9.17], [-0.9, -0.58, 11.89], [-2.7, -2.17, 12.18], [-8.1, 0.03, 14.25], [-2.7, -2.78, 14.55], [-0.9, -1.63, 17.15], [-2.7, -0.03, 17.44], [-0.9, -2.24, 19.51], [-2.7, -3.83, 19.81], [-0.9, -0.58, 22.41], [-2.7, -2.17, 22.7], [-8.1, 0.03, 24.77], [-2.7, -2.78, 25.07], [-0.97, -1.64, 27.85], [-2.74, -0.02, 28.2], [-0.97, -2.25, 30.3], [-2.8, -3.83, 30.5], [-4.5, -10.58, 6.52], [-6.3, -8.98, 6.84], [-4.5, -11.17, 8.87], [-2.7, 0.46, 9.17], [-4.5, -9.4, 11.89], [-6.3, -10.99, 12.18], [-0.9, 0.03, 14.25], [-2.7, 1.63, 14.55], [-4.5, -10.44, 17.15], [-6.3, -8.85, 17.44], [-4.5, -11.05, 19.51], [-2.7, 0.58, 19.81], [-4.5, -9.4, 22.41], [-6.3, -10.99, 22.7], [-0.9, 0.03, 24.77], [-2.7, 1.63, 25.07], [-4.49, -10.62, 27.88], [-6.29, -8.97, 28.07], [-4.46, -11.12, 30.32], [-2.7, 0.55, 30.64], [-8.11, -6.17, 6.52], [-2.7, -8.98, 6.84], [-8.1, -6.76, 8.87], [-9.9, -8.36, 9.17], [-8.1, -4.99, 11.89], [-9.91, -6.58, 12.18], [-8.1, -8.79, 14.25], [-9.91, -7.19, 14.55], [-8.1, -6.03, 17.15], [-2.7, -8.85, 17.44], [-8.1, -6.64, 19.51], [-9.91, -8.24, 19.81], [-8.1, -4.99, 22.41], [-9.91, -6.58, 22.7], [-8.1, -8.79, 24.77], [-9.91, -7.19, 25.07], [-8.09, -6.14, 27.75], [-2.7, -8.97, 28.08], [-8.04, -6.79, 30.19], [-9.85, -8.4, 30.57], [-7.19, -8.74, 51.08], [-6.58, -11.28, 50.72], [-3.79, -9.7, 50.45], [-9.51, -8.09, 50.18], [-5.33, 2.6, 49.38], [-6.17, -11.41, 48.06], [-4.34, -9.55, 47.34], [-9.98, -7.95, 47.05], [-4.83, 2.46, 46.78], [-6.62, -8.91, 46.08], [-3.9, -9.66, 44.67], [-10.49, -7.8, 43.93], [-5.34, 2.61, 43.68], [-6.19, -9.03, 43.44], [-5.58, -11.58, 42.7], [-10.06, -7.92, 41.29], [-5.85, 2.76, 40.55], [-6.7, -8.88, 40.3], [-5.15, -11.7, 40.06], [-0.94, -1.02, 39.32], [-5.42, 2.64, 37.91], [-7.21, -8.73, 37.22], [-5.65, -11.54, 36.93], [-0.51, -1.14, 36.66], [-9.51, -8.08, 35.96], [-6.7, -8.83, 34.6], [-6.12, -11.42, 33.84], [-1.05, -1.02, 33.39], [-9.05, -8.19, 33.35], [-4.77, 2.51, 32.81], [-5.99, -4.33, 51.08], [-5.38, -6.87, 50.72], [-2.59, -5.3, 50.45], [-8.31, -3.68, 50.18], [-7.73, -6.22, 49.38], [-4.97, -7.0, 48.06], [-3.14, -5.14, 47.34], [-8.78, -3.54, 47.05], [-7.24, -6.36, 46.78], [-5.42, -4.5, 46.08], [-2.7, -5.26, 44.67], [-9.29, -3.39, 43.93], [-7.74, -6.21, 43.68], [-4.99, -4.62, 43.44], [-4.38, -7.17, 42.7], [-8.86, -3.51, 41.29], [-8.25, -6.05, 40.55], [-5.5, -4.47, 40.3], [-3.95, -7.29, 40.06], [-3.34, -9.84, 39.32], [-7.82, -6.18, 37.91], [-5.99, -4.32, 37.24], [-4.45, -7.14, 36.92], [-2.91, -9.95, 36.65], [-8.27, -3.69, 35.96], [-5.5, -4.46, 34.62], [-4.95, -7.0, 33.8], [-3.45, -9.79, 33.36], [-7.79, -3.77, 33.36], [-7.21, -6.26, 32.68], [-4.79, 0.08, 51.08], [-4.18, -2.46, 50.72], [-1.39, -0.89, 50.45], [-7.11, 0.73, 50.18], [-6.53, -1.81, 49.38], [-3.77, -2.59, 48.06], [-1.93, -0.73, 47.34], [-7.58, 0.87, 47.05], [-6.03, -1.95, 46.78], [-4.22, -0.09, 46.08], [-1.5, -0.85, 44.67], [-8.09, 1.02, 43.93], [-6.54, -1.8, 43.68], [-3.79, -0.21, 43.44], [-3.18, -2.76, 42.7], [-7.66, 0.9, 41.29], [-7.05, -1.64, 40.55], [-4.3, -0.06, 40.3], [-2.75, -2.88, 40.06], [-2.14, -5.43, 39.32], [-6.62, -1.77, 37.91], [-4.8, 0.09, 37.23], [-3.24, -2.74, 36.96], [-1.7, -5.55, 36.66], [-7.09, 0.73, 35.98], [-4.27, -0.07, 34.63], [-3.66, -2.62, 33.89], [-2.22, -5.45, 33.43], [-6.59, 0.58, 33.35], [-5.87, -1.96, 32.7]], "relaxed_positions_A": [[-4.5, -6.17, 6.52], [-6.3, -4.57, 6.84], [-4.5, -6.76, 8.87], [-6.3, -8.36, 9.17], [-4.5, -4.99, 11.89], [-6.3, -6.58, 12.18], [-4.5, -8.79, 14.25], [-6.3, -7.19, 14.55], [-4.5, -6.03, 17.15], [-6.3, -4.44, 17.44], [-4.5, -6.64, 19.51], [-6.3, -8.24, 19.81], [-4.5, -4.99, 22.41], [-6.3, -6.58, 22.7], [-4.5, -8.79, 24.77], [-6.3, -7.19, 25.07], [-4.46, -6.0, 27.66], [-6.33, -4.46, 27.9], [-4.49, -6.66, 30.0], [-6.18, -8.37, 30.39], [-4.5, -1.76, 6.52], [-6.3, -0.16, 6.84], [-4.5, -2.35, 8.87], [-6.3, -3.95, 9.17], [-4.5, -0.58, 11.89], [-6.3, -2.17, 12.18], [-4.5, -4.38, 14.25], [-6.3, -2.78, 14.55], [-4.5, -1.63, 17.15], [-6.3, -0.03, 17.44], [-4.5, -2.24, 19.51], [-6.3, -3.83, 19.81], [-4.5, -0.58, 22.41], [-6.3, -2.17, 22.7], [-4.5, -4.38, 24.77], [-6.3, -2.78, 25.07], [-4.56, -1.5, 27.73], [-6.35, 0.05, 27.88], [-4.67, -2.23, 30.2], [-6.4, -3.98, 30.28], [-4.5, 2.65, 6.52], [-9.9, -8.98, 6.84], [-4.5, 2.06, 8.87], [-6.3, 0.46, 9.17], [-8.1, -9.4, 11.89], [-6.3, 2.24, 12.18], [-4.5, 0.03, 14.25], [-6.3, 1.63, 14.55], [-8.1, -10.44, 17.15], [-9.91, -8.85, 17.44], [-4.5, 2.17, 19.51], [-6.3, 0.58, 19.81], [-8.1, -9.4, 22.41], [-6.3, 2.24, 22.7], [-4.5, 0.03, 24.77], [-6.3, 1.63, 25.07], [-4.56, 2.75, 27.75], [-9.91, -8.87, 27.97], [-4.56, 2.16, 30.28], [-6.44, 0.54, 30.52], [-8.11, -1.76, 6.52], [-2.7, -4.57, 6.84], [-8.1, -2.35, 8.87], [-2.7, -8.36, 9.17], [-8.1, -0.58, 11.89], [-2.7, -6.58, 12.18], [-8.1, -4.38, 14.25], [-2.7, -7.19, 14.55], [-8.1, -1.63, 17.15], [-2.7, -4.44, 17.44], [-8.1, -2.24, 19.51], [-2.7, -8.24, 19.81], [-8.1, -0.58, 22.41], [-2.7, -6.58, 22.7], [-8.1, -4.38, 24.77], [-2.7, -7.19, 25.07], [-8.14, -1.52, 27.68], [-2.74, -4.35, 28.13], [-8.11, -2.26, 30.07], [-2.7, -8.22, 30.34], [-0.9, -1.76, 6.52], [-2.7, -0.16, 6.84], [-0.9, -2.35, 8.87], [-2.7, -3.95, 9.17], [-0.9, -0.58, 11.89], [-2.7, -2.17, 12.18], [-8.1, 0.03, 14.25], [-2.7, -2.78, 14.55], [-0.9, -1.63, 17.15], [-2.7, -0.03, 17.44], [-0.9, -2.24, 19.51], [-2.7, -3.83, 19.81], [-0.9, -0.58, 22.41], [-2.7, -2.17, 22.7], [-8.1, 0.03, 24.77], [-2.7, -2.78, 25.07], [-0.97, -1.57, 27.84], [-2.74, 0.04, 28.18], [-0.99, -2.16, 30.31], [-2.82, -3.73, 30.54], [-4.5, -10.58, 6.52], [-6.3, -8.98, 6.84], [-4.5, -11.17, 8.87], [-2.7, 0.46, 9.17], [-4.5, -9.4, 11.89], [-6.3, -10.99, 12.18], [-0.9, 0.03, 14.25], [-2.7, 1.63, 14.55], [-4.5, -10.44, 17.15], [-6.3, -8.85, 17.44], [-4.5, -11.05, 19.51], [-2.7, 0.58, 19.81], [-4.5, -9.4, 22.41], [-6.3, -10.99, 22.7], [-0.9, 0.03, 24.77], [-2.7, 1.63, 25.07], [-4.49, -10.59, 27.89], [-6.29, -8.95, 28.06], [-4.46, -11.06, 30.32], [-2.7, 0.63, 30.66], [-8.11, -6.17, 6.52], [-2.7, -8.98, 6.84], [-8.1, -6.76, 8.87], [-9.9, -8.36, 9.17], [-8.1, -4.99, 11.89], [-9.91, -6.58, 12.18], [-8.1, -8.79, 14.25], [-9.91, -7.19, 14.55], [-8.1, -6.03, 17.15], [-2.7, -8.85, 17.44], [-8.1, -6.64, 19.51], [-9.91, -8.24, 19.81], [-8.1, -4.99, 22.41], [-9.91, -6.58, 22.7], [-8.1, -8.79, 24.77], [-9.91, -7.19, 25.07], [-8.09, -6.1, 27.73], [-2.69, -8.95, 28.05], [-8.03, -6.74, 30.18], [-9.83, -8.35, 30.51], [-7.16, -8.77, 51.04], [-6.56, -11.31, 50.68], [-3.76, -9.73, 50.41], [-9.48, -8.12, 50.15], [-5.3, 2.57, 49.35], [-6.14, -11.44, 48.03], [-4.31, -9.57, 47.3], [-9.96, -7.98, 47.01], [-4.81, 2.43, 46.74], [-6.59, -8.94, 46.05], [-3.87, -9.69, 44.64], [-10.47, -7.82, 43.9], [-5.31, 2.58, 43.65], [-6.17, -9.06, 43.41], [-5.55, -11.6, 42.66], [-10.04, -7.95, 41.26], [-5.82, 2.74, 40.52], [-6.68, -8.9, 40.27], [-5.13, -11.73, 40.02], [-0.91, -1.05, 39.28], [-5.39, 2.61, 37.88], [-7.19, -8.76, 37.16], [-5.62, -11.57, 36.9], [-0.49, -1.16, 36.62], [-9.49, -8.1, 35.94], [-6.68, -8.86, 34.56], [-6.11, -11.44, 33.78], [-1.03, -1.05, 33.39], [-9.05, -8.22, 33.32], [-4.77, 2.5, 32.78], [-5.96, -4.36, 51.04], [-5.36, -6.9, 50.68], [-2.56, -5.32, 50.41], [-8.28, -3.71, 50.15], [-7.7, -6.24, 49.35], [-4.94, -7.03, 48.03], [-3.11, -5.16, 47.3], [-8.76, -3.57, 47.01], [-7.21, -6.39, 46.74], [-5.39, -4.53, 46.05], [-2.67, -5.28, 44.64], [-9.27, -3.41, 43.9], [-7.72, -6.24, 43.65], [-4.97, -4.65, 43.41], [-4.35, -7.2, 42.66], [-8.84, -3.54, 41.26], [-8.22, -6.08, 40.52], [-5.47, -4.49, 40.27], [-3.93, -7.32, 40.02], [-3.31, -9.86, 39.28], [-7.8, -6.21, 37.88], [-5.97, -4.35, 37.19], [-4.42, -7.17, 36.89], [-2.89, -9.97, 36.61], [-8.25, -3.71, 35.92], [-5.49, -4.49, 34.57], [-4.94, -7.02, 33.73], [-3.44, -9.81, 33.32], [-7.78, -3.8, 33.31], [-7.23, -6.31, 32.69], [-4.76, 0.05, 51.04], [-4.15, -2.49, 50.68], [-1.36, -0.92, 50.41], [-7.08, 0.7, 50.15], [-6.5, -1.83, 49.35], [-3.74, -2.62, 48.03], [-1.91, -0.76, 47.3], [-7.55, 0.84, 47.01], [-6.01, -1.98, 46.74], [-4.19, -0.12, 46.05], [-1.47, -0.87, 44.64], [-8.06, 0.99, 43.9], [-6.52, -1.83, 43.65], [-3.77, -0.24, 43.41], [-3.15, -2.79, 42.66], [-7.64, 0.87, 41.26], [-7.02, -1.67, 40.52], [-4.27, -0.09, 40.27], [-2.73, -2.91, 40.02], [-2.11, -5.45, 39.28], [-6.59, -1.8, 37.88], [-4.79, 0.06, 37.17], [-3.22, -2.77, 36.92], [-1.68, -5.57, 36.62], [-7.07, 0.71, 35.95], [-4.26, -0.1, 34.58], [-3.65, -2.65, 33.83], [-2.2, -5.47, 33.42], [-6.57, 0.54, 33.29], [-5.87, -1.99, 32.68]], "largest_force_eV_per_A": 0.029}, "run_times": ["structure search with the learned potential PET-MAD and D3 (230 atoms): 463 s on 16 vCPUs (AMD EPYC).", "r²SCAN+rVV10 potentials and edges of a bulk crystal in our DFT code, 2 runs (5 to 8 atoms): 5 to 6 s each on 16 vCPUs (AMD EPYC, Intel Xeon).", "HSE06 band edges of a bulk crystal in our DFT code, 2 runs (5 to 8 atoms): 6 to 12 s each on 16 vCPUs (AMD EPYC).", "r²SCAN+rVV10 relaxation of a slab in our DFT code, 3 runs (90 to 230 atoms): 75 to 874 s each on 16 vCPUs (Intel Xeon).", "r²SCAN+rVV10 single point of a slab in our DFT code (230 atoms): 232 s on 60 vCPUs (Intel Xeon).", "r²SCAN+rVV10 single point of a slab in our DFT code, 2 runs (90 to 140 atoms): 87 to 139 s each on 16 vCPUs (Intel Xeon)."]}